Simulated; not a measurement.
{"material": "amorphous As₂₇Ge₂₀Si₁₀Te₄₃", "family": "chalcogenide glasses", "design": {"Ge": 20, "As": 27, "Sb": 0, "Si": 10, "Ga": 0, "chalcogens": {"Te": 100}}, "nominal_atomic_percent": {"As": 27, "Ge": 20, "Si": 10, "Te": 43.0}, "method": "One small cell of this glass, which a learned potential quenched from the melt. r²SCAN-D3 in the DFT code relaxed the atoms without spin, in a cell whose volume the potential had set, and HSE06 was run on the result. A gap lies between a cell's highest filled and lowest empty levels at Γ. The gap without tail states leaves about four orbitals per hundred atoms out of each band. The formation energy is from the elements' crystals, with no correction. The quench is many orders of magnitude faster than any real melt's, and the glass has no hydrogen or pores, so a deposited film may be denser or lighter. This composition may crystallise or unmix when it is really melted. In tests r²SCAN-D3 lowered the potential's resting cells by 20 to 75 meV/atom, so the potential's structures are approximate.", "check_against_measurements": "None of these values has been checked against measurements.", "atoms_in_the_cell": {"As": 22, "Ge": 16, "Si": 8, "Te": 35}, "shows_crystalline_order": false, "formation_energy_ev_per_atom": 0.081, "r2scan_gap_ev": 0.545, "r2scan_gap_without_tail_states_ev": 1.012, "hse06_gap_ev": 0.712, "hse06_gap_without_tail_states_ev": 1.35, "relaxation": {"converged": true, "steps": 27, "energy_change_ev": -2.923, "largest_force_left_ev_per_angstrom": 0.039}, "structure_from_the_learned_potential": {"cubic_cell_side_angstrom": 13.651, "positions_angstrom": {"As": [[6.692, 4.355, 4.493], [8.837, 2.18, 10.323], [1.802, 10.952, 1.071], [3.573, 13.076, 3.372], [4.267, 1.188, 7.209], [5.031, 2.093, 9.446], [7.295, 5.002, 11.972], [7.576, 10.26, 11.182], [7.068, 0.627, 9.541], [12.45, 10.132, 9.27], [2.934, 13.152, 0.937], [0.174, 3.566, 8.318], [9.915, 2.663, 0.336], [6.561, 6.43, 3.116], [5.175, 7.152, 10.419], [10.196, 5.41, 9.539], [11.914, 10.837, 5.19], [4.063, 9.945, 1.147], [6.021, 7.854, 5.104], [9.85, 8.391, 11.87], [7.921, 4.392, 9.622], [9.003, 11.37, 9.276]], "Ge": [[1.019, 3.059, 6.028], [13.357, 8.621, 13.1], [8.922, 6.521, 13.205], [3.24, 7.785, 1.986], [12.955, 11.592, 7.315], [1.897, 0.571, 8.188], [4.337, 10.681, 3.464], [12.532, 8.126, 2.655], [10.068, 2.08, 4.201], [1.997, 5.106, 9.044], [6.254, 0.31, 5.727], [12.047, 7.116, 11.496], [1.684, 2.633, 12.186], [9.553, 12.9, 6.236], [8.655, 7.319, 2.002], [12.699, 1.669, 5.062]], "Si": [[6.584, 13.429, 11.708], [10.281, 9.448, 8.547], [0.878, 0.633, 1.414], [9.305, 7.641, 9.713], [6.511, 10.061, 4.265], [8.059, 2.825, 12.506], [13.002, 5.515, 7.187], [3.486, 3.202, 6.196]], "Te": [[1.542, 3.017, 1.201], [3.11, 0.692, 10.738], [0.822, 6.883, 1.23], [2.609, 5.02, 11.554], [7.016, 8.012, 8.698], [3.408, 8.241, 4.67], [6.718, 11.427, 6.454], [11.687, 9.962, 1.006], [12.732, 13.643, 13.385], [8.3, 12.131, 12.964], [10.684, 6.42, 3.381], [11.143, 11.935, 10.674], [6.046, 8.191, 12.72], [4.302, 3.544, 3.826], [8.412, 9.932, 2.585], [11.193, 5.137, 13.243], [8.411, 1.785, 6.414], [3.557, 8.944, 9.456], [5.9, 1.671, 13.22], [1.535, 10.254, 12.197], [6.103, 13.647, 3.11], [9.763, 13.214, 3.525], [1.891, 11.646, 7.431], [10.487, 5.466, 6.966], [12.876, 2.037, 11.512], [0.14, 13.35, 3.671], [4.166, 5.221, 7.559], [10.024, 9.21, 6.067], [5.109, 11.494, 10.95], [0.407, 5.347, 4.891], [0.171, 9.124, 4.698], [12.034, 0.422, 7.389], [4.842, 5.888, 1.107], [8.372, 3.326, 2.42], [0.615, 7.312, 8.497]]}}, "structure_relaxed_by_dft": {"cubic_cell_side_angstrom": 13.651, "positions_angstrom": {"As": [[6.648, 4.685, 4.526], [8.839, 1.955, 10.306], [1.786, 11.123, 1.103], [3.093, 13.386, 3.495], [4.343, 1.281, 6.95], [5.127, 2.008, 9.223], [7.467, 4.921, 12.024], [7.151, 10.409, 11.052], [7.068, 0.48, 9.427], [12.43, 10.351, 9.441], [2.646, 13.447, 1.034], [0.223, 3.403, 8.437], [9.65, 2.201, 0.45], [6.943, 6.738, 3.19], [5.432, 7.035, 10.617], [10.342, 5.063, 9.494], [11.665, 10.668, 5.277], [4.13, 10.373, 0.954], [6.039, 8.157, 5.023], [10.288, 7.855, 11.828], [8.031, 4.232, 9.674], [8.884, 10.993, 9.26]], "Ge": [[1.127, 2.963, 6.154], [13.492, 8.514, 12.903], [9.439, 5.946, 13.158], [3.522, 8.295, 2.118], [12.876, 11.557, 7.295], [1.933, 0.449, 7.653], [4.651, 11.459, 3.122], [12.716, 8.052, 2.764], [9.774, 2.505, 3.919], [1.811, 5.1, 9.27], [6.249, 0.36, 5.579], [12.499, 6.535, 11.468], [1.965, 2.584, 12.768], [9.674, 13.09, 5.951], [9.266, 7.552, 1.683], [12.8, 1.77, 5.016]], "Si": [[6.241, 13.445, 11.529], [10.435, 9.252, 8.672], [0.553, 0.768, 1.614], [9.584, 7.317, 9.675], [6.492, 10.391, 4.298], [8.009, 2.652, 12.453], [12.906, 5.275, 7.329], [3.495, 3.413, 6.252]], "Te": [[0.954, 3.198, 1.727], [3.001, 0.681, 10.219], [1.165, 7.133, 1.331], [2.251, 5.155, 11.818], [7.241, 7.703, 8.754], [3.466, 8.214, 4.718], [6.434, 11.579, 6.534], [11.574, 9.503, 0.919], [12.417, 0.072, 13.607], [7.881, 12.109, 12.895], [11.036, 6.136, 3.194], [10.788, 11.893, 10.792], [6.61, 8.409, 12.65], [4.197, 4.022, 3.915], [8.519, 10.322, 2.902], [11.246, 4.001, 13.202], [8.356, 1.881, 6.292], [3.66, 8.525, 9.575], [5.638, 1.775, 12.953], [1.335, 10.55, 12.233], [5.918, 0.227, 2.932], [9.839, 13.54, 3.291], [1.842, 11.486, 7.188], [10.457, 4.887, 6.881], [13.233, 1.722, 11.578], [0.074, 13.199, 3.779], [3.957, 5.406, 7.788], [10.406, 8.606, 6.274], [4.654, 11.708, 10.58], [0.508, 5.463, 5.201], [0.245, 9.413, 4.616], [12.04, 0.437, 7.317], [5.177, 6.426, 1.261], [7.828, 3.524, 2.356], [0.089, 7.196, 8.892]]}}, "run_times": ["a learned potential's quench at 0.5 K/ps in LAMMPS, 4 melts to a run, 4 runs (400 atoms): 5,333 to 8,812 s each on 4 vCPUs (AMD EPYC, Intel Xeon).", "a learned potential's quench of 6 small cells in LAMMPS (81 atoms): 368 s on 4 vCPUs (AMD EPYC).", "r²SCAN-D3 relaxation, 6 runs (80 to 82 atoms): 186 to 405 s each on 16 vCPUs (AMD EPYC, Intel Xeon).", "r²SCAN-D3 single point, 6 runs (80 to 82 atoms): 10 to 37 s each on 16 vCPUs (AMD EPYC, Intel Xeon).", "HSE06 single point, 6 runs (80 to 82 atoms): 25 to 44 s each on 16 vCPUs (AMD EPYC)."]}